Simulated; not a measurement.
{"material": "I4/mmm Pt₂Si(101) on I-42d CuBS₂(110)", "family": "metals on semiconductors and insulators", "design": {"substrate": "CuBS2", "film": "Pt2Si", "fit": 1}, "method": "One abrupt interface between two stoichiometric slabs in vacuum, at 0 K, with the film strained to the substrate. Indices are on the axes of each space group's standard setting. Each crystal was relaxed beforehand in r²SCAN+rVV10 in VASP. The learned potential PET-MAD ranked its faces and endings, and with D3 chose the arrangement, and but for magnetic metals and some other magnets set the film's thinning and inner displacements and each slab's far face, which DFT holds as they are. r²SCAN+rVV10 in our DFT code (PAW, 480 eV, dipole correction) relaxed up to 6 Å on each side of the interface, and the same atoms of each slab alone, for up to three pairs of endings. The values are those of the pair with the highest work of separation less the cost of its two cuts, which is the potential's less what the bare slabs gain in DFT. Band edges are those of the unstrained bulk crystals in HSE06, plus any spin–orbit shift from r²SCAN in VASP, lined up by the atoms' potentials in each slab's middle, and followed to the interface along any field there.", "check_against_measurements": {"summary": "The barriers were compared with published measurements on 249 pairs, whatever face was measured and with a pair's two barriers related by its measured gap, and were 0.45 eV off for electrons and 0.53 for holes (root mean square), with the largest misses on wide gaps. Their differences between two substrates under one metal beat predicting none, though for electrons only narrowly without the gaps of over 5 eV, but those between two metals on one substrate didn't: they were 0.44 eV off against 0.38, though 70% of those measured at 0.2 eV or more had the right sign. The works were compared with those of 62 pairs, mostly from liquid drops on ceramics or glass and then raised by 28% (the median by which the solid metals' calculated surface energies exceed their liquids' measured surface tensions), and were 0.76 J/m² too high on average, most of all on nitrides, SiC and diamond, and their differences were worse than predicting none (1.04 against 0.54 J/m²). The dipole is unchecked. Where two metals' barriers were calculated to differ by 0.65 eV or more, the measured difference was typically a third of that, so a ranking of metals is the calculation's, and may not hold in real contacts. The 25 electron barriers that were calculated at 0.6 eV or less, with 1.5 eV or more for holes, were 0.5 eV too low on average. About a fifth of the library was added after this comparison: most of its magnets, ordered alloys and semimetals, every crystal of over 24 atoms, and those with Pr, Nd or a noble gas. Eleven electron barriers with those metals, seven of them Cr's, were then 0.77 eV off, or 0.43 without Cr on BN, which was 2.2 eV too low. Three more were stopped unfinished.", "properties": {"electron barrier": {"bar": "missed, with an error in a change of substrate of 0.63 eV, against a bar of 0.40 and 1.31 for predicting no change", "least_change_taken_as_resolved": "0.65 eV"}, "hole barrier": {"bar": "missed, with an error in a change of substrate of 0.80 eV, against a bar of 0.40 and 1.71 for predicting no change", "least_change_taken_as_resolved": "0.8 eV"}}, "failed": {"a barrier's change between two metals on one substrate": "an error of 0.44 eV, against a bar of 0.40 and 0.38 for predicting no change", "work of separation": "an error in a change of 1.04 J/m², against a bar of 0.45 and 0.54 for predicting no change"}}, "known_limit": "Against measurements of liquid metals on crystals with a gap, this method's works of separation did worse than predicting no change. They are those of ideal, clean faces, and can be many times the measured ones, above all on diamond, SiC and nitrides. Our DFT code often warns that a k-mesh, which is shifted off Γ, lacks the crystal's symmetry. For 107 bulk crystals with that warning, the HSE06 gaps were within 0.1 eV of VASP's. Its effect on the slabs is untested.", "warnings": ["Nothing tests how far the two crystals would react in time, or whether this interface could be grown. Other faces, endings or oxygen contents can give very different values."], "substrate": {"formula": "CuBS2", "space_group": "I-42d", "lattice_lengths_A": [4.974, 4.974, 9.012], "face": "(110)", "cells_in_the_ending": 1, "outer_planes_before_relaxing": "CuBS, S at 0.4 Å, CuBS at 1.9 Å, S at 2.1 Å", "on_the_relaxed_bare_face": "each element's outermost atom lies at a depth of 0.0 Å for S, 0.8 Å for Cu and 1.0 Å for B", "hse06_gap_eV": 2.74, "r2scan_rvv10_gap_without_spin_orbit_coupling_eV": 1.91, "spin_orbit_coupling_included": true, "bare_ionisation_energy_eV": 6.03, "bare_electron_affinity_eV": 3.29}, "film": {"formula": "Pt2Si", "space_group": "I4/mmm", "lattice_lengths_A": [3.938, 3.938, 5.954], "face": "(101)", "cells_in_the_ending": 1, "outer_planes_before_relaxing": "Pt, Si at 0.8 Å, Pt at 1.6 Å", "on_the_relaxed_bare_face": "each element's outermost atom lies at a depth of 0.0 Å for Pt and 0.6 Å for Si", "note": "The lattice lengths are the unstrained crystal's, and the bare levels the strained film's.", "bare_work_function_eV": 4.94}, "fit": "7 cells of Pt₂Si(101) on 3 of CuBS₂(110), with [10-1] along [1-10], in 95.1 Å² and 216 atoms; the film is strained by −1.5% and −1.9% in the plane and +2.2% along its normal", "values": {"electron_barrier_eV": 1.53, "hole_barrier_eV": 1.2, "work_of_separation_J_per_m2": 0.9, "shortest_distance_across_A": 2.21, "interface_dipole_eV": 0.12}, "standard_errors": {}, "definitions": {"electron_barrier_eV": "The substrate's conduction edge less the Fermi level.", "hole_barrier_eV": "The Fermi level less the substrate's valence edge.", "work_of_separation_J_per_m2": "The energy to part the interface into two relaxed slabs, with the film still strained.", "shortest_distance_across_A": "The shortest distance between an atom of the substrate and one of the film.", "interface_dipole_eV": "How far joining raises the film's levels against the substrate's, from where a common vacuum level puts them."}, "search": ["the learned potential PET-MAD, with D3's dispersion, relaxed 32 placings, and has a work of separation of 1.10 J/m² for this one", "CuBS₂ ends, before relaxing and in one cell of its face, in CuBS, S at 0.4 Å, CuBS at 1.9 Å, S at 2.1 Å", "Pt₂Si ends, before relaxing and in one cell of its face, in Pt, Si at 0.8 Å, Pt at 1.6 Å"], "other_endings": [], "bonding": "shortest distance across 2.21 Å (Pt–B, the film's atom first); contacts within 1.17 times their covalent radii and 0.7 Å of both atoms' shortest: Pt–B 2.1 per nm² at 2.21–2.25 Å, Pt–S 5.3 per nm² at 2.34–2.64 Å, Si–Cu 2.1 per nm² at 2.45–2.67 Å, Pt–Cu 4.2 per nm² at 2.57–2.94 Å", "structure": {"cell_A": [[4.329, 5.545, 0.0], [-12.82, 5.545, 0.0], [0.0, 0.0, 44.8]], "symbols": "S Cu B S S Cu B S S Cu B S S Cu B S S Cu B S S Cu B S S Cu B S S Cu B S S Cu B S S Cu B S S Cu B S S Cu B S S Cu B S S Cu B S S Cu B S S Cu B S S Cu B S S Cu B S S Cu B S S Cu B S S Cu B S S Cu B S S Cu B S S Cu B S S Cu B S S Cu B S S Cu B S S Cu B S S Cu B S S Cu B S S Cu B S S Cu B S S Cu B S Pt Si Pt Pt Si Pt Pt Si Pt Pt Si Pt Pt Si Pt Pt Si Pt Pt Si Pt Pt Si Pt Pt Si Pt Pt Si Pt Pt Si Pt Pt Si Pt Pt Si Pt Pt Si Pt Pt Si Pt Pt Si Pt Pt Si Pt Pt Si Pt Pt Si Pt Pt Si Pt Pt Si Pt Pt Si Pt Pt Si Pt Pt Si Pt Pt Si Pt Pt Si Pt Pt Si Pt Pt Si Pt", "substrate_atoms": 132, "positions_from_the_learned_potential_A": [[-5.33, 6.14, 6.61], [-4.69, 8.1, 7.4], [-6.69, 5.46, 7.54], [-7.01, 3.59, 7.24], [-2.21, 6.33, 8.64], [-4.45, 5.57, 8.64], [-7.77, 8.27, 8.83], [-5.94, 8.87, 9.06], [-7.41, 3.3, 10.41], [-7.1, 5.52, 10.61], [-4.94, 8.32, 10.61], [-5.02, 6.39, 10.76], [-5.71, 9.16, 12.17], [-7.8, 8.32, 12.35], [-4.25, 5.55, 12.35], [-2.39, 6.09, 12.54], [-5.25, 6.09, 13.93], [-4.94, 8.32, 14.11], [-7.1, 5.55, 14.11], [-7.18, 3.61, 14.3], [-2.16, 6.39, 15.69], [-4.25, 5.55, 15.87], [-7.8, 8.32, 15.87], [-5.94, 8.86, 16.06], [-7.41, 3.32, 17.44], [-7.1, 5.55, 17.63], [-4.94, 8.32, 17.63], [-5.02, 6.39, 17.82], [-5.71, 9.16, 19.2], [-7.8, 8.32, 19.39], [-4.25, 5.55, 19.39], [-2.39, 6.09, 19.58], [-5.24, 6.07, 20.96], [-4.91, 8.3, 21.1], [-7.09, 5.53, 21.11], [-7.17, 3.6, 21.31], [-2.13, 6.38, 22.75], [-9.87, 5.48, 22.65], [-7.83, 8.29, 22.87], [-6.0, 8.89, 22.99], [-3.16, 8.68, 24.41], [-7.32, 5.38, 24.59], [-4.84, 7.94, 24.02], [-5.28, 6.39, 24.8], [-11.05, 6.14, 6.61], [-10.41, 8.1, 7.4], [-12.4, 5.46, 7.54], [-8.4, 9.14, 7.24], [-7.92, 6.33, 8.64], [-10.17, 5.57, 8.64], [-0.67, 2.72, 8.83], [1.16, 3.33, 9.06], [-8.79, 8.84, 10.41], [-8.49, 11.07, 10.61], [-10.65, 8.32, 10.61], [-10.73, 6.39, 10.76], [1.39, 3.61, 12.17], [-0.69, 2.77, 12.35], [-9.96, 5.55, 12.35], [-8.11, 6.09, 12.54], [-10.96, 6.09, 13.93], [-10.66, 8.32, 14.11], [0.0, 0.0, 14.11], [-8.57, 9.16, 14.3], [-7.88, 6.39, 15.69], [-9.96, 5.55, 15.87], [-0.69, 2.77, 15.87], [1.16, 3.32, 16.06], [-8.8, 8.86, 17.44], [0.0, 0.0, 17.63], [-10.66, 8.32, 17.63], [-10.74, 6.39, 17.82], [1.39, 3.61, 19.2], [-0.69, 2.77, 19.39], [-9.96, 5.55, 19.39], [-8.11, 6.09, 19.58], [-11.01, 6.15, 20.91], [2.09, 2.83, 21.24], [-0.02, 0.01, 21.17], [-8.62, 9.16, 21.34], [-7.86, 6.37, 22.66], [1.54, 5.43, 22.8], [-0.7, 2.75, 23.04], [1.15, 3.29, 23.29], [-8.74, 8.73, 24.51], [-8.49, 11.06, 25.01], [-10.53, 7.94, 24.58], [-10.6, 6.1, 24.69], [0.38, 6.14, 6.61], [-3.3, 2.56, 7.4], [-0.97, 5.46, 7.54], [-1.3, 3.59, 7.24], [-0.82, 0.78, 8.64], [1.27, 5.57, 8.64], [-2.05, 8.27, 8.83], [-4.55, 3.33, 9.06], [-1.69, 3.3, 10.41], [-1.38, 5.52, 10.61], [-3.55, 2.78, 10.61], [0.7, 6.39, 10.76], [-4.33, 3.61, 12.17], [-6.41, 2.77, 12.35], [1.47, 5.55, 12.35], [-1.0, 0.55, 12.54], [0.47, 6.09, 13.93], [-3.55, 2.77, 14.11], [-1.39, 5.55, 14.11], [-1.47, 3.61, 14.3], [-0.77, 0.84, 15.69], [1.47, 5.55, 15.87], [-6.41, 2.77, 15.87], [-4.55, 3.32, 16.06], [-1.7, 3.32, 17.44], [-1.39, 5.55, 17.63], [-3.55, 2.77, 17.63], [0.7, 6.39, 17.82], [-4.33, 3.61, 19.2], [-2.08, 8.32, 19.39], [1.47, 5.55, 19.39], [-1.0, 0.55, 19.58], [0.47, 6.09, 20.96], [-3.55, 2.78, 21.16], [-1.38, 5.52, 21.17], [-1.44, 3.58, 21.4], [-0.74, 0.81, 22.83], [-4.26, 5.62, 22.96], [-6.39, 2.77, 22.87], [-4.58, 3.34, 23.13], [-1.85, 3.38, 24.54], [-1.34, 5.7, 24.8], [-3.65, 2.6, 24.66], [0.86, 6.28, 24.77], [-0.42, 2.16, 38.19], [-12.46, 5.57, 37.62], [-11.0, 7.44, 36.66], [-12.43, 5.6, 35.06], [-11.01, 7.42, 34.21], [-0.45, 2.12, 33.38], [-11.08, 7.33, 31.72], [-0.52, 2.02, 30.89], [-8.26, 10.96, 30.04], [-0.51, 1.99, 28.42], [-2.8, 2.25, 27.63], [-11.14, 7.37, 26.66], [-9.56, 9.29, 38.19], [-8.77, 7.16, 37.62], [-7.31, 9.02, 36.66], [-8.74, 7.19, 35.06], [-7.32, 9.01, 34.21], [-9.59, 9.25, 33.38], [-7.4, 8.91, 31.72], [-9.66, 9.15, 30.88], [-8.9, 7.02, 30.03], [-9.73, 9.16, 28.39], [0.9, 3.88, 27.47], [-7.47, 8.82, 26.75], [-10.2, 5.33, 38.19], [-5.08, 8.74, 37.62], [-7.95, 5.06, 36.66], [-5.06, 8.77, 35.06], [-7.97, 5.05, 34.21], [-10.23, 5.29, 33.38], [-8.04, 4.95, 31.72], [-10.31, 5.2, 30.87], [-5.16, 8.62, 30.03], [-10.41, 5.19, 28.39], [-8.3, 10.97, 27.47], [-8.05, 4.92, 27.0], [-6.51, 6.91, 38.19], [-5.72, 4.78, 37.62], [-4.27, 6.65, 36.66], [-5.7, 4.81, 35.06], [-4.28, 6.63, 34.21], [-6.54, 6.87, 33.38], [-4.35, 6.54, 31.72], [-6.62, 6.79, 30.88], [-5.83, 4.64, 30.03], [-6.61, 6.8, 28.45], [-8.9, 7.03, 27.54], [-4.33, 6.47, 26.93], [-2.83, 8.5, 38.19], [-2.04, 6.37, 37.62], [-4.91, 2.69, 36.66], [-2.01, 6.39, 35.06], [-4.92, 2.67, 34.21], [-2.85, 8.45, 33.38], [-4.99, 2.57, 31.72], [-2.91, 8.36, 30.87], [-2.13, 6.22, 30.07], [-2.84, 8.28, 28.4], [-5.2, 8.63, 27.5], [-4.88, 2.61, 26.55], [-3.47, 4.53, 38.19], [-2.68, 2.4, 37.62], [-1.22, 4.27, 36.66], [-2.66, 2.43, 35.06], [-1.23, 4.25, 34.21], [-3.5, 4.49, 33.38], [-1.31, 4.16, 31.72], [-3.56, 4.41, 30.9], [-2.79, 2.24, 30.06], [-3.53, 4.39, 28.47], [-5.77, 4.6, 27.53], [-1.33, 4.06, 26.8], [0.22, 6.12, 38.19], [1.01, 3.99, 37.62], [2.47, 5.86, 36.66], [1.03, 4.02, 35.06], [2.45, 5.84, 34.21], [0.19, 6.08, 33.38], [2.38, 5.74, 31.72], [0.11, 5.98, 30.9], [0.89, 3.84, 30.06], [0.07, 5.95, 28.43], [-2.04, 6.28, 27.31], [2.27, 5.72, 26.68]], "relaxed_positions_A": [[-5.33, 6.14, 6.61], [-4.69, 8.1, 7.4], [-6.69, 5.46, 7.54], [-7.01, 3.59, 7.24], [-2.21, 6.33, 8.64], [-4.45, 5.57, 8.64], [-7.77, 8.27, 8.83], [-5.94, 8.87, 9.06], [-7.41, 3.3, 10.41], [-7.1, 5.52, 10.61], [-4.94, 8.32, 10.61], [-5.02, 6.39, 10.76], [-5.71, 9.16, 12.17], [-7.8, 8.32, 12.35], [-4.25, 5.55, 12.35], [-2.39, 6.09, 12.54], [-5.25, 6.09, 13.93], [-4.94, 8.32, 14.11], [-7.1, 5.55, 14.11], [-7.18, 3.61, 14.3], [-2.16, 6.39, 15.69], [-4.25, 5.55, 15.87], [-7.8, 8.32, 15.87], [-5.94, 8.86, 16.06], [-7.41, 3.32, 17.44], [-7.1, 5.55, 17.63], [-4.94, 8.32, 17.63], [-5.02, 6.39, 17.82], [-5.71, 9.16, 19.2], [-7.8, 8.32, 19.39], [-4.25, 5.55, 19.39], [-2.39, 6.09, 19.58], [-5.23, 6.07, 20.97], [-4.91, 8.31, 21.09], [-7.09, 5.52, 21.12], [-7.17, 3.59, 21.3], [-2.13, 6.37, 22.75], [-9.88, 5.43, 22.67], [-7.83, 8.28, 22.86], [-6.0, 8.85, 22.99], [-3.16, 8.65, 24.41], [-7.33, 5.36, 24.63], [-4.82, 7.87, 24.0], [-5.29, 6.37, 24.85], [-11.05, 6.14, 6.61], [-10.41, 8.1, 7.4], [-12.4, 5.46, 7.54], [-8.4, 9.14, 7.24], [-7.92, 6.33, 8.64], [-10.17, 5.57, 8.64], [-0.67, 2.72, 8.83], [1.16, 3.33, 9.06], [-8.79, 8.84, 10.41], [-8.49, 11.07, 10.61], [-10.65, 8.32, 10.61], [-10.73, 6.39, 10.76], [1.39, 3.61, 12.17], [-0.69, 2.77, 12.35], [-9.96, 5.55, 12.35], [-8.11, 6.09, 12.54], [-10.96, 6.09, 13.93], [-10.66, 8.32, 14.11], [0.0, 0.0, 14.11], [-8.57, 9.16, 14.3], [-7.88, 6.39, 15.69], [-9.96, 5.55, 15.87], [-0.69, 2.77, 15.87], [1.16, 3.32, 16.06], [-8.8, 8.86, 17.44], [0.0, 0.0, 17.63], [-10.66, 8.32, 17.63], [-10.74, 6.39, 17.82], [1.39, 3.61, 19.2], [-0.69, 2.77, 19.39], [-9.96, 5.55, 19.39], [-8.11, 6.09, 19.58], [-11.01, 6.14, 20.93], [2.08, 2.83, 21.24], [-0.03, 0.01, 21.18], [-8.62, 9.15, 21.32], [-7.87, 6.35, 22.67], [1.53, 5.45, 22.82], [-0.71, 2.75, 23.03], [1.14, 3.28, 23.27], [-8.76, 8.73, 24.5], [-8.42, 11.02, 25.07], [-10.55, 7.95, 24.58], [-10.56, 6.11, 24.71], [0.38, 6.14, 6.61], [-3.3, 2.56, 7.4], [-0.97, 5.46, 7.54], [-1.3, 3.59, 7.24], [-0.82, 0.78, 8.64], [1.27, 5.57, 8.64], [-2.05, 8.27, 8.83], [-4.55, 3.33, 9.06], [-1.69, 3.3, 10.41], [-1.38, 5.52, 10.61], [-3.55, 2.78, 10.61], [0.7, 6.39, 10.76], [-4.33, 3.61, 12.17], [-6.41, 2.77, 12.35], [1.47, 5.55, 12.35], [-1.0, 0.55, 12.54], [0.47, 6.09, 13.93], [-3.55, 2.77, 14.11], [-1.39, 5.55, 14.11], [-1.47, 3.61, 14.3], [-0.77, 0.84, 15.69], [1.47, 5.55, 15.87], [-6.41, 2.77, 15.87], [-4.55, 3.32, 16.06], [-1.7, 3.32, 17.44], [-1.39, 5.55, 17.63], [-3.55, 2.77, 17.63], [0.7, 6.39, 17.82], [-4.33, 3.61, 19.2], [-2.08, 8.32, 19.39], [1.47, 5.55, 19.39], [-1.0, 0.55, 19.58], [0.47, 6.08, 20.97], [-3.56, 2.78, 21.17], [-1.38, 5.5, 21.17], [-1.45, 3.57, 21.38], [-0.73, 0.79, 22.83], [-4.26, 5.62, 23.01], [-6.39, 2.77, 22.87], [-4.57, 3.33, 23.13], [-1.85, 3.38, 24.54], [-1.34, 5.71, 24.84], [-3.67, 2.6, 24.7], [0.87, 6.27, 24.77], [-0.42, 2.16, 38.24], [-12.46, 5.57, 37.68], [-11.0, 7.44, 36.71], [-12.43, 5.6, 35.12], [-11.01, 7.42, 34.27], [-0.45, 2.12, 33.43], [-11.08, 7.33, 31.78], [-0.52, 2.02, 30.93], [-8.26, 10.97, 30.08], [-0.52, 1.99, 28.45], [-2.81, 2.26, 27.65], [-11.14, 7.38, 26.67], [-9.56, 9.29, 38.24], [-8.77, 7.16, 37.68], [-7.31, 9.03, 36.71], [-8.75, 7.19, 35.12], [-7.32, 9.01, 34.27], [-9.59, 9.25, 33.43], [-7.4, 8.91, 31.78], [-9.67, 9.15, 30.93], [-8.9, 7.02, 30.08], [-9.73, 9.16, 28.43], [0.89, 3.9, 27.51], [-7.46, 8.83, 26.79], [-10.2, 5.33, 38.24], [-5.08, 8.74, 37.68], [-7.95, 5.06, 36.71], [-5.06, 8.77, 35.12], [-7.97, 5.05, 34.27], [-10.23, 5.29, 33.43], [-8.04, 4.95, 31.78], [-10.32, 5.2, 30.92], [-5.16, 8.63, 30.07], [-10.41, 5.21, 28.43], [-8.3, 10.97, 27.52], [-8.05, 4.93, 27.07], [-6.51, 6.91, 38.24], [-5.73, 4.78, 37.68], [-4.27, 6.65, 36.71], [-5.7, 4.81, 35.12], [-4.28, 6.63, 34.27], [-6.54, 6.87, 33.43], [-4.35, 6.54, 31.78], [-6.62, 6.79, 30.93], [-5.82, 4.65, 30.09], [-6.61, 6.8, 28.5], [-8.9, 7.04, 27.59], [-4.31, 6.49, 26.97], [-2.83, 8.5, 38.24], [-2.04, 6.37, 37.68], [-4.91, 2.69, 36.71], [-2.01, 6.39, 35.12], [-4.92, 2.67, 34.27], [-2.86, 8.45, 33.43], [-5.0, 2.58, 31.78], [-2.91, 8.36, 30.91], [-2.12, 6.23, 30.11], [-2.83, 8.29, 28.45], [-5.19, 8.64, 27.57], [-4.88, 2.64, 26.56], [-3.47, 4.54, 38.24], [-2.68, 2.41, 37.68], [-1.22, 4.27, 36.71], [-2.66, 2.43, 35.12], [-1.24, 4.25, 34.27], [-3.5, 4.49, 33.43], [-1.31, 4.16, 31.78], [-3.56, 4.4, 30.95], [-2.78, 2.25, 30.11], [-3.52, 4.4, 28.52], [-5.75, 4.62, 27.58], [-1.35, 4.08, 26.84], [0.22, 6.12, 38.24], [1.01, 3.99, 37.68], [2.46, 5.86, 36.71], [1.03, 4.02, 35.12], [2.45, 5.84, 34.27], [0.19, 6.08, 33.43], [2.38, 5.74, 31.78], [0.12, 5.98, 30.94], [0.89, 3.85, 30.1], [0.08, 5.96, 28.46], [-2.01, 6.29, 27.36], [2.29, 5.72, 26.69]], "largest_force_eV_per_A": 0.02}, "run_times": ["structure search with the learned potential PET-MAD and D3 (216 atoms): 578 s on 16 vCPUs (AMD EPYC).", "r²SCAN+rVV10 potentials and edges of a bulk crystal in our DFT code (8 atoms): 5 s on 16 vCPUs (AMD EPYC).", "HSE06 band edges of a bulk crystal in our DFT code (8 atoms): 9 s on 16 vCPUs (AMD EPYC).", "r²SCAN+rVV10 relaxation of a slab in our DFT code, 3 runs (84 to 216 atoms): 130 to 1,509 s each on 16 vCPUs (AMD EPYC, Intel Xeon).", "r²SCAN+rVV10 single point of a slab in our DFT code (216 atoms): 434 s on 60 vCPUs (Intel Xeon).", "r²SCAN+rVV10 single point of a slab in our DFT code, 2 runs (84 to 132 atoms): 168 to 488 s each on 16 vCPUs (Intel Xeon)."]}